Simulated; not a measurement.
{"formula": "Sr7Y6SF30", "space_group": "R-3", "property": "phonon spectrum", "method": {"name": "harmonic phonons by finite displacements in r²SCAN", "program": "The DFT code for the forces and phonopy 4.13 for the interpolation, with our own scripts for the force constants and sums", "known_error": "In our tests of r²SCAN on insulators without moments, the highest optical frequency at Γ, without any longitudinal shift, was typically 1.3% from the measured one (91 crystals) and the entropy at 298 K 1.2% (62), with nine in ten within about 6 and 4%, but one soft polar mode was 30% too low."}, "notes": ["The force constants are from frozen waves at 4 distinct wavevectors, on a superlattice that is at least 17 Å across.", "The LO–TO splitting is from Born charges and ε∞ found by perturbation theory with r²SCAN.", "The optical frequencies at Γ are without the shift of the longitudinal modes.", "The sums over the modes are given whether or not the crystal survives to each temperature, and leave out anharmonicity and thermal expansion.", "An instability between the calculated wavevectors could be missed, as could a weak one to a uniform strain.", "The Debye temperature is that of a Debye spectrum with the same mean frequency, and can lie far from the usual one, which rests on the sound waves.", "The dispersion's lines are in the reciprocal axes of the conventional cell, and run from Γ up to the wave that doubles the primitive cell. A point with * is interpolated, which is least sure for the lowest branches, and can make a real mode imaginary. At ζ = 0 the longitudinal modes have their shift for that direction. Only the lowest and the highest modes are listed, and … stands for the rest.", "Wavevectors q are in the reciprocal axes of the conventional cell. After ≡ comes the shortest equivalent one.", "The remaining notes are on the crystal's structure and ground state.", "The gap of a halide in r²SCAN is typically 25 to 35% too narrow, by our tests."], "structure": {"cell": {"a": 14.441, "c": 9.834}, "sites": [["Sr", "3a", 0, 0, 0], ["Sr", "18f", 0.0116, 0.4353, 0.6718], ["Y", "18f", 0.052, 0.8684, 0.3268], ["S", "3b", 0, 0, 0.5], ["F", "18f", 0.0235, 0.4426, 0.9242], ["F", "18f", 0.0286, 0.4263, 0.4212], ["F", "18f", 0.0393, 0.9002, 0.7514], ["F", "18f", 0.051, 0.8655, 0.0875], ["F", "18f", 0.057, 0.2305, 0.5029]], "relaxed_in": "r²SCAN", "starting_structure": "a guess, made by putting other elements into another crystal's structure, and relaxing or resizing it with learned potentials"}, "values": {"has_imaginary_modes": false, "highest_frequency_cm-1": 475, "optical_frequencies_at_gamma_cm-1": [29, 74, 74, 78, 78, 88, 95, 95, 97, 98, 98, 101, 111, 116, 117, 117, 118, 125, 125, 129, 129, 132, 132, 136, 138, 138, 147, 149, 153, 153, 154, 154, 154, 163, 163, 166, 168, 168, 184, 184, 188, 188, 188, 190, 205, 205, 205, 205, 211, 211, 211, 220, 220, 222, 222, 224, 230, 235, 235, 237, 237, 239, 242, 246, 246, 250, 252, 252, 257, 258, 258, 262, 262, 262, 265, 269, 273, 273, 274, 274, 279, 284, 285, 285, 287, 287, 290, 294, 294, 305, 305, 306, 309, 311, 311, 317, 317, 319, 321, 328, 328, 337, 337, 338, 341, 350, 350, 360, 362, 363, 363, 369, 370, 374, 374, 383, 383, 392, 394, 399, 399, 409, 409, 413, 454, 454, 461, 464, 464], "highest_longitudinal_frequency_at_gamma_cm-1": 475, "frequencies_at_zone_boundary_cm-1": {"q = (0, 1/2, 1) ≡ (1/2, 1/2, 0)": [22, 57, 60, 63, 71, 71, 81, 82, 85, 85, 89, 92, 95, 96, 98, 104, 110, 112, 115, 116, 121, 124, 128, 128, 130, 130, 135, 135, 141, 141, 145, 153, 157, 157, 159, 162, 166, 168, 171, 172, 176, 179, 180, 183, 187, 193, 193, 199, 199, 199, 203, 205, 209, 216, 222, 224, 227, 231, 231, 231, 233, 235, 236, 239, 242, 244, 246, 249, 250, 251, 254, 254, 256, 263, 264, 265, 266, 268, 270, 273, 277, 280, 280, 283, 285, 287, 287, 289, 291, 295, 296, 301, 301, 306, 309, 310, 311, 313, 315, 319, 320, 322, 333, 335, 336, 338, 341, 342, 347, 352, 355, 359, 362, 371, 374, 377, 386, 390, 392, 392, 397, 397, 401, 401, 409, 410, 420, 453, 457, 465, 467, 468], "q = (0, 0, 3/2) ≡ (0, 1, 1/2)": [26, 74, 75, 75, 78, 80, 80, 85, 85, 85, 95, 95, 95, 95, 96, 100, 100, 100, 107, 107, 114, 117, 117, 127, 133, 133, 134, 137, 137, 144, 144, 154, 154, 158, 163, 163, 164, 168, 169, 174, 174, 178, 182, 186, 186, 191, 191, 199, 202, 202, 212, 212, 212, 215, 223, 225, 226, 226, 227, 227, 232, 232, 238, 238, 241, 247, 247, 248, 251, 256, 256, 257, 257, 261, 262, 262, 266, 266, 268, 275, 275, 280, 280, 280, 285, 285, 286, 290, 295, 299, 299, 300, 303, 303, 303, 306, 309, 309, 316, 323, 323, 329, 329, 335, 339, 339, 342, 350, 350, 353, 356, 356, 360, 363, 372, 375, 375, 388, 388, 389, 394, 406, 406, 409, 413, 413, 418, 458, 458, 458, 467, 467], "q = (1/2, 0, 1/2)": [32, 61, 62, 65, 75, 78, 79, 86, 89, 89, 90, 97, 98, 105, 105, 108, 108, 108, 114, 115, 119, 122, 123, 125, 126, 130, 131, 134, 135, 137, 144, 147, 148, 153, 154, 161, 167, 168, 172, 173, 180, 182, 185, 186, 188, 195, 196, 200, 203, 205, 208, 210, 210, 216, 217, 219, 223, 224, 226, 228, 231, 232, 237, 238, 243, 244, 245, 248, 250, 251, 253, 255, 257, 261, 261, 265, 268, 269, 269, 273, 276, 280, 282, 282, 283, 285, 286, 288, 292, 300, 301, 304, 307, 309, 309, 312, 312, 317, 319, 319, 321, 322, 328, 330, 331, 336, 343, 344, 348, 356, 357, 361, 362, 363, 366, 380, 382, 390, 391, 391, 397, 400, 402, 405, 406, 410, 421, 454, 460, 463, 466, 470]}, "dispersion_cm-1": {"(ζ, 0, 0)": {"ζ = 0": [0, 0, 0, 29, 74, 74, 78, 84, 88, 95, 95, 97, 98, 101, 103, 111, 116, 117, 118, "…", 424, 454, 461, 464, 464, 469], "ζ = 3/4*": [21, 53, 60, 69, 70, 74, 78, 83, 87, 88, 91, 91, 92, 96, 98, "…", 456, 458, 463, 466, 468], "ζ = 3/2": [22, 57, 60, 63, 71, 71, 81, 82, 85, 85, 89, 92, 95, 96, 98, "…", 453, 457, 465, 467, 468]}, "(ζ, ζ, 0)": {"ζ = 0": [0, 0, 0, 29, 74, 74, 78, 84, 88, 95, 95, 97, 98, 101, 103, 111, 116, 117, 118, "…", 424, 454, 461, 464, 464, 469], "ζ = 1/3*": [23, 41, 49, 67, 71, 78, 80, 83, 86, 87, 90, 92, 93, 96, 103, "…", 453, 457, 465, 466, 469], "ζ = 1/2": [22, 57, 60, 63, 71, 71, 81, 82, 85, 85, 89, 92, 95, 96, 98, "…", 453, 457, 465, 467, 468]}, "(0, 0, ζ)": {"ζ = 0": [0, 0, 0, 47, 74, 74, 78, 78, 88, 95, 95, 98, 98, 99, 101, 116, 117, 117, 118, 125, 125, 129, 129, 130, "…", 413, 423, 454, 454, 464, 464, 475], "ζ = 3/4*": [28, 63, 63, 72, 72, 72, 84, 84, 85, 90, 90, 93, 93, 93, 99, 99, 100, 109, 117, 117, 123, 124, 124, "…", 408, 416, 459, 459, 464, 466, 466], "ζ = 3/2": [26, 75, 75, 75, 78, 80, 80, 85, 85, 85, 95, 95, 95, 95, 96, 100, 100, 100, 107, 107, 114, 117, 117, "…", 413, 413, 418, 457, 458, 458, 467, 467]}}, "density_of_states": {"bin_width_cm-1": 25, "percent_of_modes": [0, 1, 3, 7, 7, 7, 6, 6, 7, 9, 9, 8, 8, 5, 5, 5, 4, 0, 4]}, "mean_frequency_cm-1": 242, "mean_frequency_by_element_cm-1": {"Sr": 135, "Y": 197, "S": 245, "F": 276}, "debye_temperature_of_the_mean_frequency_K": 465, "widest_gap_cm-1": 29, "branch_groups": [{"branches": 127, "range_cm-1": [0, 424], "kinetic_energy_percent": {"F": 67, "Sr": 16, "Y": 14}}, {"branches": 5, "range_cm-1": [453, 475], "kinetic_energy_percent": {"F": 92}}], "zero_point_energy_meV_per_atom": 45.1, "vibrational_free_energy_meV_per_atom": {"50 K": 45, "100 K": 43, "200 K": 30, "298 K": 8, "600 K": -101, "1000 K": -303}, "vibrational_entropy_J_per_K_mol_atoms": {"50 K": 1.8, "100 K": 6.8, "200 K": 17.4, "298 K": 25.7, "600 K": 42.0, "1000 K": 54.4}, "isochoric_heat_capacity_J_per_K_mol_atoms": {"50 K": 4.0, "100 K": 11.1, "200 K": 19.1, "298 K": 21.9, "600 K": 24.1, "1000 K": 24.6}, "isochoric_specific_heat_at_298_K_J_per_g_K": 0.552, "mean_on_site_force_constant_N_per_m": {"Sr": 117, "Y": 245, "S": 128, "F": 96}, "rms_displacement_along_one_axis_at_298_K_Å": {"Sr": 0.106, "Y": 0.07, "S": 0.088, "F": 0.109}, "rms_displacement_along_one_axis_at_0_K_Å": {"Sr": 0.043, "Y": 0.035, "S": 0.051, "F": 0.063}, "rms_displacement_by_axis_at_298_K_Å": {"Sr": {"c": 0.131, "perpendicular to c": 0.09}, "Y": {"c": 0.071, "perpendicular to c": 0.069}, "S": {"c": 0.093, "perpendicular to c": 0.085}, "F": {"c": 0.11, "perpendicular to c": 0.108}}}, "ground_state": {"method": "r²SCAN", "program": "dft", "energy_above_hull_meV_per_atom": 0, "magnetic_order": "none"}, "notes_on_the_results": {"notes": ["The zone's boundary is listed only where a wave doubles the cell. The softest mode there has 75% of its kinetic energy on Sr and 24% on F, and moves the atoms mostly along c. Sr moves furthest.", "The remaining notes are on the crystal's structure and ground state.", "The crystal's relaxation began in space group R3 with 44 atoms in the primitive cell, and ended within 0.03 Å of the higher symmetry of space group R-3."]}, "run_times": {"this_property": ["r²SCAN single point, 205 runs: from 8 s (44 atoms, 32 k-points) to 2.3 min (88 atoms, 16 k-points) on 16 vCPUs, summing to 3.3 h.", "r²SCAN DFPT permittivity and Born charges with their ground state (44 atoms, 3×3×3 k-mesh, further k-points of its own for the field's response): 28 s on 16 vCPUs (Intel Xeon).", "phonopy, phonon spectrum and thermal properties from given force constants (44 atoms): 9 s on 4 vCPUs (AMD EPYC).", "phonopy, phonon density of states from given force constants (44 atoms): 4 s on 4 vCPUs (AMD EPYC).", "phonopy, phonon dispersion from given force constants (44 atoms): 2 s on 4 vCPUs (AMD EPYC).", "Together these used 52 vCPU-hours."]}}